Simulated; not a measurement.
{"formula": "LaCu3S3", "space_group": "P-31m", "property": "effective masses", "method": {"name": "r²SCAN without spin–orbit coupling or phonons, as the bare bands' conductivity masses, averaged over each edge's carriers at 300 K", "program": "The DFT code and BoltzTraP2 26.3.1", "known_error": "In our tests against HSE06 with spin–orbit coupling, r²SCAN's mean masses were 8% off for the electrons of 12 semiconductors and 13% off for the holes of nine, which were mostly too light."}, "notes": ["A carrier's mass is the harmonic mean over directions.", "The distance to the next band is the least at one k-point, among the states within 0.1 eV of the edge.", "Spin–orbit coupling splits a degenerate valence top, and can make the holes' density-of-states mass lighter.", "The remaining notes are on the crystal's structure and ground state.", "r²SCAN puts Cu's and Ag's filled d levels too high, so such a compound's gap is typically 0.6 to 1.1 eV too narrow, and can close."], "structure": {"cell": {"a": 6.75, "c": 6.672}, "sites": [["La", "2c", "1/3", "2/3", 0], ["Cu", "6k", 0.34, 0, 0.3729], ["S", "6k", 0.3296, 0, 0.7318]], "relaxed_in": "r²SCAN", "starting_structure": "a guess, made by putting other elements into another crystal's structure, and relaxing or resizing it with learned potentials"}, "values": {"electron_mass_mₑ": 0.94, "electron_masses_by_direction_mₑ": {"in the ab plane": 0.92, "along c": 0.97}, "electron_density_of_states_mass_mₑ": 2.2, "effective_density_of_conduction_states_at_300_K_per_cm3": 8.2e+19, "conduction_bottom_at": "L", "distance_to_the_next_conduction_band_eV": 0.11, "hole_mass_mₑ": 0.82, "hole_masses_by_direction_mₑ": {"in the ab plane": 0.67, "along c": 1.5}, "hole_density_of_states_mass_mₑ": 1.5, "effective_density_of_valence_states_at_300_K_per_cm3": 4.7e+19, "valence_top_at": "Γ", "distance_to_the_next_valence_band_eV": 0.0}, "ground_state": {"method": "r²SCAN", "program": "dft", "energy_above_hull_meV_per_atom": 38, "magnetic_order": "none"}, "notes_on_the_results": {"notes": ["Two bands meet at the valence top, to within 5 meV."]}, "run_times": {"this_property": ["r²SCAN single point with band energies (14 atoms, 4×4×4 k-mesh, bands at 34 k-points): 19 s on 4 vCPUs (AMD EPYC).", "r²SCAN single point with band energies, 5 runs (14 atoms, 4×4×4 k-mesh): from 13 s (bands at 247 k-points) to 21 s (bands at 320 k-points) on 16 vCPUs (AMD EPYC), summing to 86 s.", "BoltzTraP2, band interpolation and Boltzmann transport (14 atoms, 7 bands, 532 irreducible k-points): 21 s on 4 vCPUs (AMD EPYC).", "Together these used 26 vCPU-minutes."]}}